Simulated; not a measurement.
{"formula": "Y2NiGa10", "space_group": "I4/mmm", "property": "plasma frequency and Fermi velocity", "method": {"name": "r²SCAN", "program": "The DFT code and BoltzTraP2 26.3.1", "known_error": "In our tests on 28 metals, its plasma frequencies missed the measured ones by 13% in the median and were mostly too high, most of all in the magnets Fe and FeSn, at 1.7 and 2.6 times the measured."}, "notes": ["BoltzTraP2 interpolated the bands from 3927 irreducible k-points. The sums over the Fermi surface are at 300 K, without spin–orbit coupling. The plasma frequency is Drude's, unscreened. All electrons are taken to have one mean free path λ, which isn't calculated. Correlations that make electrons heavier are left out."], "values": {"plasma_frequency_eV": 3.7, "rms_fermi_velocity_1e5_m_per_s": 6.76, "resistivity_times_mean_free_path_1e-16_ohm_m2": 27.7, "lowest_plasma_frequency_eV": 1.88, "highest_plasma_frequency_eV": 4.33, "resistivity_times_mean_free_path_along_best_axis_1e-16_ohm_m2": 21.0, "resistivity_times_mean_free_path_along_worst_axis_1e-16_ohm_m2": 77.7}, "structure": {"cell": {"a": 4.249, "c": 26.123}, "sites": [["Y", "4e", 0, 0, 0.1377], ["Ni", "2a", 0, 0, 0], ["Ga", "4d", 0, 0.5, 0.25], ["Ga", "4e", 0, 0, 0.3045], ["Ga", "4e", 0, 0, 0.3956], ["Ga", "8g", 0, 0.5, 0.0486]], "relaxed_in": "r²SCAN", "starting_structure": "a guess, made by putting other elements into another crystal's structure, and relaxing or resizing it with learned potentials"}, "ground_state": {"method": "r²SCAN", "program": "dft", "energy_above_hull_meV_per_atom": 38, "magnetic_order": "none"}, "notes_on_the_results": {"notes": ["The plasma frequency is 4.33 eV in the ab plane and 1.88 along c, with a root mean square of 3.70. On their own k-mesh, these sums have 0.21 states per eV and atom at the Fermi level.", "The resistivity times λ is 21.0 × 10⁻¹⁶ Ω m² in the ab plane and 77.7 along c, with a harmonic mean of 27.7."]}, "run_times": {"this_property": ["r²SCAN single point with band energies, 13 runs (13 atoms, 243 k-points): from 5 s (bands at 45 k-points) to 2.2 min (bands at 1,309 k-points) on 16 vCPUs, summing to 7.2 min.", "BoltzTraP2, band interpolation and Boltzmann transport, 5 runs (13 atoms): from 4 s (4 bands, 45 irreducible k-points) to 14 s (6 bands, 1,368 irreducible k-points) on 4 vCPUs (Intel Xeon), summing to 36 s.", "BoltzTraP2, band interpolation and Boltzmann transport (13 atoms, 6 bands, 3,927 irreducible k-points): 67 s on 32 vCPUs (AMD EPYC).", "Together these used 2.6 vCPU-hours."]}}